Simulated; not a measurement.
{"property": "local vibrational modes of a defect", "host": "rock-salt MgO", "formula": "MgO", "defect": "B on a site of Mg paired with Ti on a site of Mg", "symbol": "B_Mg–Ti_Mg", "charge": "+3", "space_group_of_the_host": "Fm-3m", "series": ["Local modes of B on a site of Mg paired with another defect, in rock-salt MgO", "Local modes of B_Mg–Ti_Mg in rock-salt MgO, by charge", "Local modes of B_Mg–Ti_Mg(+3) across hosts"], "method": "Every value is calculated by DFT, and not measured, in the plane-wave PAW program VASP 6.6.1, and is in the meta-GGA r²SCAN unless it's under another method's name. The cell has 78 sites, on the lattice of r²SCAN in our DFT code, with one mean-value k-point, a cutoff of 500 eV and the PAW files B_GW, Mg, O_GW_new and Ti_sv_GW. Its charge has a uniform background, and its forces no correction for that. Each run began with a rough one in PBEsol, from neutral atoms, whose mismatch in charge can set off a BRMIX warning there. The form and spin that it starts from were the lowest at this charge in HSE06, in a search of many sites, shapes and spins in our DFT code, on an earlier build, in which this charge is stable for some Fermi levels. That leaves out states whose carrier spreads into the host's bands. Such a search misses a lower form in about 4% of cases. r²SCAN relaxed that start, and moved the light atom (B#1) by ±0.02 Å along three axes. The other force constants began as the perfect supercell's in r²SCAN, with guessed springs for new bonds. Those that a local mode needs were then calculated, by further moves along it, until at least 95% of it lay along calculated moves. That analysis is by our own code. To compare methods, the screened hybrid HSE06 and the GGAs PBEsol and RPBE were each set to relax the defect in that cell, and to move it there along the highest of those modes, up to three (only the highest of a degenerate set), allowing for a small change in their shape. All keep that one lattice. Each method's own would change its values. There is no dispersion term, spin–orbit coupling, temperature or zero-point expansion of the lattice.", "lab_check": "For modes of heavier atoms, r²SCAN passed a check against 45 measured lines in semiconductors, with none in an oxide. It found no mode for one. Its harmonic values of the rest were 2.0% off on average and 9% at worst, and its changes between defects in one host were 8% off, with the right sign in 269 of the 270 that were over 3%. HSE06 was about 2% off, and PBEsol and RPBE 3 to 4% too low. Over both H and heavier atoms, 45 isotope shifts were 4.6% off. Most of the measured lines were read in abstracts, reviews and tables, and no mode in a gap of the host's bands was among them.", "known_error": "In 95 defects in oxides, nitrides and other crystals with wide gaps, a cell of about twice this size changed local modes by 0.5% on average and 2.6% at most, but for one that relaxed otherwise. A 2×2×2 k-mesh changed those of about 120 defects by 0.2% on average and 3% at most. Harder PAW files at 950 eV changed 115 defects' modes by 0.5% on average and 7% at most. Moving every atom changed three defects' by at most 0.2%. A mode near a band's edge can count as local in one cell and not in another, and one can be missed if it's weakly localised, above all in a gap, or if it lies mostly on a displaced neighbour. Under 1,000 cm⁻¹ HSE06's values, which come from its forces, are now and then rough. ", "definitions": "A local mode here lies outside the perfect crystal's phonon bands (over 1% above their top, or in a gap and 2.5% clear of them), and has at least 30% of its kinetic energy on the light atoms and their neighbours. The defect's other atoms may have modes of their own, which are given apart, and only where they were calculated and lie over 2% above the bands. The point group is that of the atoms within about 3 Å of the defect, to 0.05 Å. Modes that it makes degenerate are given as one, at their mean, since the cell's shape and its k-points can split them, and can lower the point group too. Wavenumbers are harmonic unless they're called anharmonic, and are for each element's commonest isotope. Whether a mode shows in infrared absorption or Raman scattering isn't calculated. A light atom's force constants and own wavenumbers are with every other atom held, along its three principal axes, and aren't lines of a spectrum. Its quartiles are those of the wavenumbers among which its kinetic energy along that axis is shared once all atoms move. Inside the host's bands these are rough, since they rest mostly on the perfect crystal's force constants, and are no sharp lines. A small v is a vacancy.", "structure_in_r²SCAN": {"shape": "One Ti lies on a 6-fold site of Mg, with 6 O at 1.90 to 2.11 Å. One B lies 0.91 Å from a 6-fold site of Mg, with 3 O at 1.40 to 1.41 Å and 3 Mg at 2.43 Å. Those two atoms are 3.65 Å apart.", "point_group": "Cs", "atoms_Å": {"B#1": "0.000 0.000 0.000", "O#2": "-0.461 0.452 -1.248", "O#3": "1.248 0.451 0.462", "O#4": "-0.460 -1.250 0.461", "Mg#5": "1.680 -1.667 0.545", "Mg#6": "1.673 0.550 -1.677", "Mg#7": "-0.540 -1.673 -1.683", "Ti#8": "-2.553 0.543 2.555"}, "largest_force_left_eV/Å": 0.005}, "electrons_in_r²SCAN": {"net_spin_μB": 0, "least_gap_within_one_spin_at_the_k_point_eV": 3.51, "energies_of_other_net_spins_above_it_unrelaxed_eV": {"2 μB": 4.17}}, "top_of_the_host's_phonon_bands_in_r²SCAN": "703 cm⁻¹, from the force constants of a perfect cell of 160 sites. Those lack the long-range field of the longest longitudinal optical waves, which may lie higher, or in a gap. Without that field a gap among the optical bands can also close, and a mode in it then isn't listed.", "local_modes": [{"r²SCAN_wavenumber_cm⁻¹": 1160, "degeneracy": 1, "lies": "65% above the host's phonon bands", "shares_of_its_kinetic_energy": {"B#1": 0.74, "O#2": 0.12, "O#3": 0.1}, "moves_for_a_longest_of_1": {"B#1": "0.67 -0.07 0.74", "O#2": "-0.15 0.10 -0.28", "O#3": "-0.25 -0.08 -0.14", "O#4": "-0.04 0.03 -0.07"}, "changes_of_bonds_with_those_moves": {"B#1–O#2": 1.23, "B#1–O#3": -1.11, "B#1–O#4": -0.12, "B#1–Mg#5": -0.71, "B#1–Mg#7": 0.64}, "direction_of_B#1's_move": "5° from a ⟨110⟩ direction", "isotopes_in_r²SCAN": [{"change": "¹⁰B in place of ¹¹B at B#1", "wavenumber_cm⁻¹": 1202, "shift_cm⁻¹": 42.2}], "by_method_cm⁻¹": {"r²SCAN": 1160, "HSE06": 1192, "PBEsol": 1150, "RPBE": 1141}, "methods'_range_as_%_of_their_mean": 4.4}, {"r²SCAN_wavenumber_cm⁻¹": 1146, "degeneracy": 1, "lies": "63% above the host's phonon bands", "shares_of_its_kinetic_energy": {"B#1": 0.74, "O#4": 0.14, "O#3": 0.06, "O#2": 0.03}, "moves_for_a_longest_of_1": {"B#1": "0.48 0.80 -0.35", "O#2": "0.01 -0.11 0.14", "O#3": "-0.19 -0.13 -0.03", "O#4": "-0.14 -0.30 0.13"}, "changes_of_bonds_with_those_moves": {"B#1–O#2": -0.58, "B#1–O#3": -0.79, "B#1–O#4": 1.34, "B#1–Mg#5": 0.32, "B#1–Mg#6": -0.8, "B#1–Mg#7": 0.44}, "direction_of_B#1's_move": "19° from a ⟨111⟩ direction", "isotopes_in_r²SCAN": [{"change": "¹⁰B in place of ¹¹B at B#1", "wavenumber_cm⁻¹": 1187, "shift_cm⁻¹": 41.6}, {"change": "¹⁸O in place of ¹⁶O at O#4", "wavenumber_cm⁻¹": 1137, "shift_cm⁻¹": -8.3}], "by_method_cm⁻¹": {"r²SCAN": 1146, "HSE06": 1179, "PBEsol": 1135, "RPBE": 1123}, "methods'_range_as_%_of_their_mean": 4.8}, {"r²SCAN_wavenumber_cm⁻¹": 863, "degeneracy": 1, "lies": "23% above the host's phonon bands", "motion": "It's mostly a motion of other atoms, with under a tenth of its kinetic energy on B#1.", "shares_of_its_kinetic_energy": {"O#4": 0.32, "O#3": 0.31, "O#2": 0.31, "B#1": 0.04}, "moves_for_a_longest_of_1": {"B#1": "-0.25 0.28 0.24", "O#2": "-0.34 0.33 -0.85", "O#3": "0.86 0.33 0.34", "O#4": "-0.34 -0.87 0.34"}, "changes_of_bonds_with_those_moves": {"B#1–O#2": 1.02, "B#1–O#3": 1.03, "B#1–O#4": 1.09, "B#1–Mg#5": 0.28, "B#1–Mg#6": 0.24, "B#1–Mg#7": 0.27}, "isotopes_in_r²SCAN": [{"change": "¹⁰B in place of ¹¹B at B#1", "wavenumber_cm⁻¹": 865, "shift_cm⁻¹": 2.4}], "by_method_cm⁻¹": {"r²SCAN": 863, "HSE06": 881, "PBEsol": 845, "RPBE": 844}, "methods'_range_as_%_of_their_mean": 4.3}, {"r²SCAN_wavenumber_cm⁻¹": 761, "degeneracy": 1, "lies": "8% above the host's phonon bands", "shares_of_its_kinetic_energy": {"B#1": 0.59, "O#2": 0.08, "O#3": 0.08, "O#4": 0.08}, "moves_for_a_longest_of_1": {"B#1": "-0.58 0.58 0.58", "O#2": "0.22 -0.21 -0.04", "O#3": "0.04 -0.22 -0.22", "O#4": "0.22 -0.06 -0.21", "Mg#5": "0.06 -0.06 0.07", "Mg#6": "0.06 0.07 -0.06", "Mg#7": "-0.07 -0.06 -0.06"}, "changes_of_bonds_with_those_moves": {"B#1–Mg#5": 0.77, "B#1–Mg#6": 0.76, "B#1–Mg#7": 0.77}, "direction_of_B#1's_move": "0° from a ⟨111⟩ direction", "isotopes_in_r²SCAN": [{"change": "¹⁰B in place of ¹¹B at B#1", "wavenumber_cm⁻¹": 783, "shift_cm⁻¹": 21.9}]}], "light_atoms_in_r²SCAN": [{"atom": "B#1", "neighbours_Å": {"O#2": 1.405, "O#3": 1.405, "O#4": 1.409, "Mg#5": 2.429, "Mg#6": 2.432, "Mg#7": 2.434}, "principal_axes": [{"axis": "0.66 -0.08 0.74", "force_constant_eV/Å²": 42.0, "own_wavenumber_cm⁻¹": 1019, "quartiles_cm⁻¹": [660, 1160, 1160]}, {"axis": "-0.49 -0.80 0.35", "force_constant_eV/Å²": 40.9, "own_wavenumber_cm⁻¹": 1005, "quartiles_cm⁻¹": [660, 1150, 1150]}, {"axis": "-0.57 0.60 0.57", "force_constant_eV/Å²": 17.7, "own_wavenumber_cm⁻¹": 661, "quartiles_cm⁻¹": [490, 760, 760]}]}], "bonds_by_method_Å": {"mean from B#1 to O#2, O#3 and O#4": {"r²SCAN": 1.406, "HSE06": 1.4, "PBEsol": 1.412, "RPBE": 1.416}}, "host_crystal": {"primitive_cell_Å": ["2.1019 -2.1019 0.0000", "-2.1019 0.0000 -2.1019", "2.1019 2.1019 0.0000"], "supercell_matrices": {"78 sites": [[-1, 3, 1], [1, 3, 4], [4, 3, 2]]}}, "run_times": ["r²SCAN relaxation, force constants and local modes, in VASP, in the small cell (78 atoms): 1,967 s on 16 vCPUs (AMD EPYC).", "HSE06 relaxation and displacements, in VASP, in the small cell (78 atoms): 2,207 s on 32 vCPUs (AMD EPYC).", "PBEsol relaxation and displacements, in VASP, in the small cell (78 atoms): 303 s on 16 vCPUs (Intel Xeon).", "RPBE relaxation and displacements, in VASP, in the small cell (78 atoms): 402 s on 16 vCPUs (AMD EPYC).", "r²SCAN single point at another spin, in VASP, in the small cell (78 atoms): 141 s on 16 vCPUs (AMD EPYC)."]}